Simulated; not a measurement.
{"title": "C dissolved in W, between its sites and at its vacancies", "series": ["C in elemental metals, at vacancies", "C in elemental metals, between the sites", "Light impurities in W, at vacancies", "Light impurities in W, between the sites"], "method": "Plane-wave PAW DFT in VASP 6.6.1, in a neutral periodic cell of the ideal crystal, of fixed size, with no spin–orbit coupling. The supercells have no spin, though PBEsol tested the guest's main structures for a moment. The learned potentials PET-OMat-S 1.0 and PET-MAD-S 1.6 proposed structures and shaped the optimiser's steps, and give none of the values. r²SCAN relaxed them with quicker settings: a coarse 2×2×2 k-mesh, a smearing of 0.2 eV, a cutoff of 400 eV, and softer PAW datasets, some with fewer semicore shells. Those also gave the guest's force constants, by central differences with the host held still. Its final energies are single points at 500 eV, with the recommended or harder datasets, on a 5×5×5 mesh in the coarse mesh's density (Harris's energy), extrapolated from a smearing of 0.1 eV to none. For those each structure was given any symmetry that it had within 0.1 Å, and stretched to those datasets' lattice, which was relaxed at 800 eV. r²SCAN+rVV10, PBEsol and RPBE gave single points at those structures on the coarse mesh, stretched to each one's own lattice (for r²SCAN+rVV10 only to first order, by the pressure), and take r²SCAN's correction for the mesh and its force constants. Each relaxed its own gases and elements.", "search": "Each potential relaxed the guest from starts all over the crystal and within 2.8 Å of each vacancy, and shook the lowest forms. r²SCAN screened the unlike low ones by single points, and relaxed the likeliest. A lower form can be missed, and the guest meets no other defect or guest. Twenty random cases were searched again, harder and from another seed but with the same potentials. They gave no lower interstitial, and one trap that was 0.04 eV lower. ", "definitions": "A solution energy is that of putting one guest atom in the crystal, in the lowest form found, and is positive where that costs energy. It's static unless it has the zero-point energies, of the guest and the gas alone. At a vacancy the guest may take the empty site or lie beside it, and the removed atom joins the host. A binding energy is that gained when an interstitial guest meets a vacancy that is already there. A solubility is the guests per host atom in equilibrium with 1 bar of each named gas, for an ideal gas and guests that don't meet. Above about −2 it only says how far the guest's activity must fall for the solution to be dilute, and any compound that the guest forms with the host would cap it. Values at a temperature count the guest's own harmonic vibrations and its equivalent places, but not the host's vibrations, expansion, melting or changes of phase, which can be worth a decade or two. A relaxation volume is the defect's swelling of the crystal at a fixed shape: the rise in the cell's pressure times its volume, over the bulk modulus for an even scaling of the perfect crystal. A free crystal's can differ much where the crystal is anisotropic or its atoms shift under pressure, and a small one even in sign. The strain energy is roughly what the even swelling would release, and hasn't been taken off.", "known_errors": "The main method was set against measurements of B, C, N or O in metals, few of which are the metals of chips: 4 heats of solution were off by 35% on average (0.32 eV, at worst 0.76, and 1 too high), and their changes between hosts by 29%, with the right sign in 3 of the 3 large ones; 3 heats of solution under −2 eV were off by 3% on average (0.18 eV, at worst 0.25, and 2 too high), and their changes between hosts by 15%, with the right sign in 2 of the 2 large ones; 3 solubilities were off by 1.6 decades on average (at worst 1.6, and 1 too high). That missed our marks for the heats of solution. Any other quantity here is unchecked. In tests, a still finer mesh moved solution and binding energies by up to 0.07 eV (6%) in eight cases, harder datasets at 600 eV by up to 0.04 eV (1%) in six, and a self-consistent density moved five solution energies by up to 0.03 eV (1%). Seventeen metals' vacancies were within 3% of a second program's. The fine mesh's own correction can be 0.6 eV (20 to 60%), so the other methods, which borrow it, aren't wholly independent. The cell's size wasn't tested. Relaxation volumes come from the coarse mesh, and were up to 12% off for five interstitials, and probably about 20% for copper's vacancy, though one doubtful test gave 50%.", "host": {"name": "W", "structure": "body-centred cubic", "space_group": "Im-3m (229)", "r²SCAN lattice constants, Å": [3.173, 3.173, 3.173], "r²SCAN bulk modulus, under a uniform stretch with no relaxation, GPa": 321, "supercell": "108 sites, about 13 Å or more from their images"}, "forms": {"as an interstitial": {"solution energy, eV": {"from diamond": {"static": {"r²SCAN": 2.02, "r²SCAN+rVV10": 2.06, "PBEsol": 1.99, "RPBE": 1.86}}, "from CH₄, leaving H₂": {"static": {"r²SCAN": 3.37, "r²SCAN+rVV10": 3.28, "PBEsol": 3.29, "RPBE": 3.3}, "with zero-point energies": {"r²SCAN": 2.83, "r²SCAN+rVV10": 2.74, "PBEsol": 2.76, "RPBE": 2.79}}}, "agreement": "r²SCAN, r²SCAN+rVV10, PBEsol and RPBE put the static solution energy from diamond from 1.86 to 2.06 eV, a spread of 10% of r²SCAN's value.", "log₁₀ of the solubility in this form": {"under CH₄ and H₂": {"100 °C": {"r²SCAN": -34.7, "r²SCAN+rVV10": -33.6, "PBEsol": -33.8, "RPBE": -34.1}, "400 °C": {"r²SCAN": -16.8, "r²SCAN+rVV10": -16.1, "PBEsol": -16.3, "RPBE": -16.5}, "800 °C": {"r²SCAN": -8.2, "r²SCAN+rVV10": -7.8, "PBEsol": -7.9, "RPBE": -8.0}}}, "r²SCAN's lowest form": {"form": "The guest lies 1.59 Å from the nearest site, which is one of W.", "guest's nearest atoms' distances, Å": {"W": [1.93, 1.93, 2.2, 2.2, 2.2, 2.2]}, "guest's Bader charge, e": -1.65, "guest's Bader volume, Å³": 8.7, "quanta of the guest's vibrations, meV": [67, 67, 126], "relaxation volume, Å³": 8.5, "strain energy of the fixed cell, eV": 0.04, "atoms around the guest (x y z from it, Å)": "W -1.93 0.00 0.00; W 1.93 0.00 0.00; W 0.00 -1.56 -1.56; W 0.00 1.56 1.56; W 0.00 -1.56 1.56; W 0.00 1.56 -1.56; W 1.61 -3.17 0.00; W 1.61 0.00 3.17"}}, "at a vacancy": {"lone vacancy's formation energy, eV": {"r²SCAN": 3.56, "r²SCAN+rVV10": 3.71, "PBEsol": 3.41, "RPBE": 3.23}, "solution energy, with the making of the vacancy, eV": {"from diamond": {"static": {"r²SCAN": 3.49, "r²SCAN+rVV10": 3.59, "PBEsol": 3.23, "RPBE": 3.11}}, "from CH₄, leaving H₂": {"static": {"r²SCAN": 4.84, "r²SCAN+rVV10": 4.81, "PBEsol": 4.52, "RPBE": 4.55}, "with zero-point energies": {"r²SCAN": 4.28, "r²SCAN+rVV10": 4.25, "PBEsol": 3.98, "RPBE": 4.02}}}, "binding energy, eV": {"static": {"r²SCAN": 2.09, "r²SCAN+rVV10": 2.18, "PBEsol": 2.17, "RPBE": 1.98}, "with zero-point energies": {"r²SCAN": 2.11, "r²SCAN+rVV10": 2.2, "PBEsol": 2.2, "RPBE": 2.0}}, "agreement": "r²SCAN, r²SCAN+rVV10, PBEsol and RPBE put the static binding energy from 1.98 to 2.18 eV, a spread of 10% of r²SCAN's value.", "log₁₀ of the vacancies per host atom that would trap half of the guests": {"100 °C": {"r²SCAN": -28.9, "r²SCAN+rVV10": -30.0, "PBEsol": -30.0, "RPBE": -27.3}, "400 °C": {"r²SCAN": -16.2, "r²SCAN+rVV10": -16.8, "PBEsol": -16.8, "RPBE": -15.3}, "800 °C": {"r²SCAN": -10.3, "r²SCAN+rVV10": -10.7, "PBEsol": -10.7, "RPBE": -9.8}}, "log₁₀ of the solubility in this form, with vacancies in equilibrium": {"under CH₄ and H₂": {"100 °C": {"r²SCAN": -54.0, "r²SCAN+rVV10": -53.6, "PBEsol": -49.9, "RPBE": -50.4}, "400 °C": {"r²SCAN": -27.3, "r²SCAN+rVV10": -27.1, "PBEsol": -25.0, "RPBE": -25.3}, "800 °C": {"r²SCAN": -14.6, "r²SCAN+rVV10": -14.5, "PBEsol": -13.2, "RPBE": -13.4}}}, "in r²SCAN": {"form": "The guest lies 1.32 Å from the nearest site, which is one of W. Site with no atom of its own within 0.7 Å: W (1.3 Å from the guest).", "guest's nearest atoms' distances, Å": {"W": [2.12, 2.14, 2.14, 2.14, 2.14]}, "guest's Bader charge, e": -1.42, "guest's Bader volume, Å³": 10.6, "quanta of the guest's vibrations, meV": [67, 76, 76], "relaxation volume, Å³": -2.9, "strain energy of the fixed cell, eV": 0.0, "atoms around the guest (x y z from it, Å)": "W 0.00 0.00 -2.12; W -1.50 -1.50 -0.22; W 1.50 1.50 -0.22; W 1.50 -1.50 -0.22; W -1.50 1.50 -0.22; W 0.00 -3.17 1.35; W -3.17 0.00 1.35; W 3.17 0.00 1.35; W 0.00 3.17 1.35"}}}, "run_times": ["a perfect crystal, relaxed in r²SCAN in VASP, 4 runs (1 to 2 atoms): 56 to 120 s each on 32 vCPUs (AMD EPYC).", "a perfect crystal, relaxed in PBEsol in VASP, 3 runs (1 to 2 atoms): 42 to 55 s each on 32 vCPUs (AMD EPYC).", "a perfect crystal, relaxed in RPBE in VASP, 3 runs (1 to 2 atoms): 35 to 168 s each on 32 vCPUs (AMD EPYC, Intel Xeon).", "a perfect crystal, relaxed in r²SCAN+rVV10 in VASP, 3 runs (1 to 2 atoms): 68 to 73 s each on 32 vCPUs (AMD EPYC).", "a reference gas, relaxed in r²SCAN in VASP, with its vibrations, 2 runs (2 to 5 atoms): 197 to 443 s each on 16 vCPUs (AMD EPYC).", "a reference gas, relaxed in PBEsol in VASP, with its vibrations, 2 runs (2 to 5 atoms): 195 to 223 s each on 16 vCPUs (AMD EPYC).", "a reference gas, relaxed in RPBE in VASP, with its vibrations, 2 runs (2 to 5 atoms): 90 to 269 s each on 16 vCPUs (AMD EPYC, Intel Xeon).", "a reference gas, relaxed in r²SCAN+rVV10 in VASP, with its vibrations, 2 runs (2 to 5 atoms): 550 to 2,214 s each on 16 vCPUs (AMD EPYC).", "single points in r²SCAN and r²SCAN+rVV10 in VASP, with Bader charges by critic2, and r²SCAN's levels on the fine mesh, 5 runs (107 to 109 atoms): 2,873 to 8,720 s each on 32 vCPUs (AMD EPYC, Intel Xeon).", "a PBEsol single point in VASP, on the coarse mesh, 5 runs (107 to 109 atoms): 830 to 1,577 s each on 16 vCPUs (AMD EPYC, Intel Xeon).", "a RPBE single point in VASP, on the coarse mesh, 5 runs (107 to 109 atoms): 1,051 to 2,416 s each on 16 vCPUs (AMD EPYC, Intel Xeon).", "a search for forms and paths with the learned potential PET-OMat-S 1.0, which only proposes structures (109 atoms): 320 s on 8 vCPUs (AMD EPYC).", "a search for forms and paths with the learned potential PET-MAD-S 1.6, which only proposes structures (109 atoms): 428 s on 8 vCPUs (AMD EPYC).", "the choice of the next runs, with any further paths from the learned potential PET-OMat-S 1.0, 3 runs: 2 s each on 4 vCPUs (AMD EPYC).", "a r²SCAN single point in VASP, to screen a proposed structure, 4 runs (107 to 109 atoms): 1,321 to 1,795 s each on 16 vCPUs (AMD EPYC).", "a r²SCAN relaxation in VASP, with the guest's force constants, 2 runs (108 to 109 atoms): 3,608 to 3,997 s each on 32 vCPUs (AMD EPYC).", "a r²SCAN search for a saddle in VASP, with the guest's force constants and a descent to its ends (109 atoms): 10,673 s on 32 vCPUs (AMD EPYC).", "PBEsol single points in VASP, with and without spin, 3 runs (108 to 109 atoms): 2,289 to 4,254 s each on 16 vCPUs (Intel Xeon).", "a search for single sites' forms with the learned potential PET-MAD-S 1.6, which only proposes structures (107 atoms): 116 s on 4 vCPUs (AMD EPYC).", "a search for single sites' forms with the learned potential PET-OMat-S 1.0, which only proposes structures (107 atoms): 89 s on 4 vCPUs (AMD EPYC).", "a r²SCAN relaxation in VASP (107 atoms): 1,714 s on 32 vCPUs (AMD EPYC).", "a search for the guest's forms at a vacancy with the learned potential PET-OMat-S 1.0, which only proposes structures (108 atoms): 91 s on 8 vCPUs (AMD EPYC).", "a search for the guest's forms at a vacancy with the learned potential PET-MAD-S 1.6, which only proposes structures (108 atoms): 185 s on 8 vCPUs (Intel Xeon)."]}